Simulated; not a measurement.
{"series": "On bare Cu₂O(111), MCl₃ converts the oxide: one Cu atom leaves with Cl ligands, and the rest of the reagent stays", "what_changes": "the central atom M", "about": "These values are gathered from the members' own records, and the series may have further members that aren't given here. A pair of members is compared in the methods that have both. The methods disagree on it if two put it in opposite orders, each by more than any stated margin, and it's otherwise too close to tell if one is within that margin. Signs are counted likewise. A percentage is null where the mean size is within the margin. Agreement between methods doesn't show that they're right.", "quantities": [{"quantity": "the energy of the conversion, in eV", "methods_and_checks": ["A model of a step in thermal atomic layer etching. Materials and reagents are varied systematically, so this pair needn't be a known or workable etch. Each value is the energy of its equation's right side less the left, so a large positive one is a very unfavourable step. What isn't in square brackets is a gas. Each gas is the one written molecule, though some would condense or form dimers, as those of Al and Ga do strongly. A conversion counts from the free reagent and the bare surface, so it includes the binding of all that stays. The merely adsorbed reagent may lie far lower, so a negative value doesn't show that the oxide is etched. Plane-wave PAW DFT, with no zero-point terms. Learned potentials proposed the structures, r²SCAN+rVV10 converged them, and any other method is a single point on those. RPBE has no dispersion term, so can put a state that dispersion binds, as it does a large adsorbed molecule, far too high. This sort of step hasn't been checked against measurements on surfaces. With two or more ligands on the atom, one search alone can miss a far lower form. "], "members": [{"member": "Al", "note": "[surface] + AlCl₃ → [converted surface, 2 Cl] + CuCl. Its own record lists a doubt.", "r²SCAN+rVV10": -1.0, "HSE06-D3(BJ)": -1.75, "rev-vdW-DF2": -1.04, "RPBE": -0.59}, {"member": "B", "note": "[surface] + BCl₃ → [converted surface, 2 Cl] + CuCl. In the converted surface, 2 of the surface's own O have changed site. That state's energy includes this, on which the methods can differ much. In the surface with 1 B in place of its Cu atom, and 2 Cl adsorbed, the gap has all but closed in r²SCAN+rVV10, and the methods can differ much over that. By a learned potential, the surface with 1 B in place of its Cu atom, and 2 Cl adsorbed is metastable by about 0.3 eV. Its own record lists a doubt.", "r²SCAN+rVV10": -1.45, "HSE06-D3(BJ)": -1.61, "rev-vdW-DF2": -1.35, "RPBE": -1.24}], "agreement": {"margin": 0.03, "all methods but RPBE": {"on_each_member's_sign": {"agree": 2, "disagree": 0}, "on_each_pair's_order": {"agree": 0, "disagree": 1}}, "all methods": {"on_each_member's_sign": {"agree": 2, "disagree": 0}, "on_each_pair's_order": {"agree": 0, "disagree": 1}}, "HSE06-D3(BJ) against r²SCAN+rVV10": {"on_each_member's_sign": {"agree": 2, "disagree": 0}, "on_each_pair's_order": {"agree": 0, "disagree": 1}, "mean_difference": -0.455, "mean_absolute_difference_as_percent_of_the_mean_size": 37.1, "mean_absolute_difference_in_changes_between_members_as_percent_of_their_mean_size": 131.1}, "rev-vdW-DF2 against r²SCAN+rVV10": {"on_each_member's_sign": {"agree": 2, "disagree": 0}, "on_each_pair's_order": {"agree": 1, "disagree": 0}, "mean_difference": 0.03, "mean_absolute_difference_as_percent_of_the_mean_size": 5.7, "mean_absolute_difference_in_changes_between_members_as_percent_of_their_mean_size": 31.1}, "RPBE against r²SCAN+rVV10": {"on_each_member's_sign": {"agree": 2, "disagree": 0}, "on_each_pair's_order": {"agree": 1, "disagree": 0}, "mean_difference": 0.31, "mean_absolute_difference_as_percent_of_the_mean_size": 25.3, "mean_absolute_difference_in_changes_between_members_as_percent_of_their_mean_size": 44.4}}}]}